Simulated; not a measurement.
{"subject": "Diffusion of O as an interstitial, or on a site beside an interstitial N atom, along the Σ13 (510)[001] symmetric tilt boundary of TiN (rock salt)", "series": ["Interstitials diffusing along the Σ13 (510)[001] symmetric tilt boundary of TiN (rock salt), in which the moving element changes", "Diffusion of O as an interstitial, or on a site beside an interstitial N atom, along grain boundaries of TiN (rock salt), in which the boundary changes"], "method": "Plane-wave PAW r²SCAN, at a cutoff of 540 eV, with no spin–orbit coupling, zero-point energy, tunnelling or entropy. The periodic cell has 232 sites and one defect, 8.5 Å from its images. Its size is fixed, as are the atoms at its second boundary, 13.3 Å away. The perfect crystal's cell has 128 sites, and meshes that are about as dense. A learned potential proposed the defect's forms and the hops between them, some of several atoms at once, within about 4.5 Å of the boundary. An optimiser of ours then relaxed on r²SCAN's forces the forms that might be lowest, and the forms and saddles of the lowest routes, aiming at 0.03 eV/Å, on 4 k-points and with a Gaussian smearing of 0.25 eV. Those runs had no spin. It passed by those of the host's hops that the potential, corrected by the case's DFT results, put about 0.3 eV or more under their route's top. Hops in which atoms pass from site to site in a ring round the cell were left out. Each relaxed hop was traced from end to end, in steps that move no atom by more than about 1 Å, so a short one may have no points but its ends and its top. No frequencies were calculated. Each energy is a single point on 24 k-points, with a search for lower electronic states, extrapolated from a smearing of 0.15 eV. There the program solves a few k-points and interpolates to the rest, and the search's trials take a coarser mesh. The other methods are such single points on r²SCAN's deciding structures, on 24 k-points, scaled to their own volume of TiN: PBEsol (510 eV, lengths × 0.9931) and RPBE (510 eV, lengths × 1.01). Lengths, charges and moments are r²SCAN's. A route is a chain of hops that carries O on without end, at least partly along the named direction, and its migration barrier is its highest point over that defect's lowest form. A guest and its vacancy or extra atom travel together, within about half the cell's width, so routes on which they part are left out. Of the host's atoms only N was sent from site to site, so forms and routes with antisites weren't sought, though any that turned up count. They could raise or lower the barrier. Each migration barrier counts from the lowest state in its own cell, so where the boundary binds the mover it can have a higher one than the crystal and still carry more.", "known_errors": "In random cases without a gap, a second search, twice as hard and on another potential, changed the easiest direction's value by 0.03 eV on average (2% of the mean value), and by over 0.1 eV in 4 of 32, and the other direction's by 0.02 eV on average (1% of the mean value), and by over 0.1 eV in 3 of 32. In tests, mostly of metals' grain boundaries, a new search in a cell of about twice the area changed the easiest direction's value by 0.15 eV on average (8% of the mean value), and by over 0.1 eV in 7 of 12, and the other direction's by 0.13 eV on average (6% of the mean value), and by over 0.1 eV in 3 of 11. One ordered boundary or interface at 0 K isn't a real one, which is more disordered and has many routes.", "lab_check": "Too few measurements could be compared to pass or fail our migration barriers in conducting compounds. The mean error of r²SCAN was 1.56 eV for 3 loosely measured activation energies of guests in films of TiN (205% of their size, with all of ours too high). Such measurements disagree widely, and a film may have open gaps between its grains.", "clean_boundary": {"method": "r²SCAN", "crystal": "rock salt", "sigma": 13, "disorientation_deg": 22.62, "energy_J_m2": 2.165, "excess_volume_A": 1.24, "work_of_separation_J_m2": 1.45, "roomiest_hole_radius_A": 2.83, "roomiest_hole_radius_in_the_bulk_A": 1.83, "repeat_in_coincidence_cells": 1, "found_by": "A search of 475 trials on interatomic potentials, ranked by the learned PET-MAD, varied the grains' slide, the boundary's number of atoms and its repeat, at the crystal's composition. r²SCAN relaxed the lowest candidates, and this is the lowest of those that ended soundly, or the simplest that ties with it."}, "in_the_perfect_crystal": [{"defect": "O as an interstitial, or on a site beside an interstitial N atom", "searched": {"PET-MAD": {"starts": 62, "forms": 8, "paths": 339}, "r²SCAN": {"forms": 6, "paths": 11, "further_tops_looked_at": 10}}, "forms": [{"form": "A", "O": {"neighbours_A": {"Ti": [1.89, 1.89, 1.89, 1.89], "N": [2.14, 2.14, 2.14, 2.14]}, "next_atom_beyond_those_A": 3.5, "Voronoi_volume_A3": 6.9, "from_the_nearest_N_site_A": 1.83, "Bader_charge_e": -1.13}, "over_the_lowest_form_eV": {"r²SCAN": 0.0}}, {"form": "B", "O": {"neighbours_A": {"Ti": [1.98, 1.98, 1.98], "N": [2.18]}, "next_atom_beyond_those_A": 2.53, "Voronoi_volume_A3": 9.9, "from_the_nearest_N_site_A": 0.5, "Bader_charge_e": -1.33}, "N_atom_farthest_off_a_site": {"neighbours_A": {"Ti": [1.87, 1.87, 1.87, 1.91], "N": [2.18, 2.18, 2.18], "O": [2.18]}, "next_atom_beyond_those_A": 3.41, "Voronoi_volume_A3": 7.1, "from_the_nearest_N_site_A": 1.68}, "O_to_that_A": 2.18, "host_atoms_well_off_their_sites": 1, "over_the_lowest_form_eV": {"r²SCAN": 0.58}}], "main_hops": [{"hop": 1, "between_forms": ["A", "B"], "atoms_that_move_A": [["N", 1.37], ["O", 1.33]], "O_at_the_top": {"neighbours_A": {"Ti": [1.89, 1.89, 1.89, 2.34], "N": [2.2, 2.33, 2.33, 2.33]}, "next_atom_beyond_those_A": 3.02, "Voronoi_volume_A3": 8.7, "Bader_charge_e": -1.22}, "top_over_its_two_ends_eV": {"r²SCAN": [1.3, 0.73]}, "top_over_the_lowest_form_eV": {"r²SCAN": 1.3}}, {"hop": 2, "between_forms": ["B", "one that isn't listed"], "atoms_that_move_A": [["N", 1.59]], "N_at_the_top": {"neighbours_A": {"Ti": [1.87, 1.87, 1.87, 2.33], "O": [2.2], "N": [2.38, 2.38, 2.38]}, "next_atom_beyond_those_A": 3.0, "Voronoi_volume_A3": 8.7, "Bader_charge_e": -1.39}, "top_over_the_lowest_form_eV": {"r²SCAN": 1.3}}], "lowest_route_in_any_direction": {"hops_in_a_repeat": 4, "repeat_A": 3.0, "highest_hop": 2, "migration_barrier_eV": {"r²SCAN": 1.3, "RPBE": 1.1}}}], "at_the_boundary": [{"defect": "O as an interstitial, or on a site beside an interstitial N atom", "searched": {"PET-MAD": {"starts": 162, "forms": 117, "paths": 753}, "r²SCAN": {"forms": 13, "paths": 15}}, "forms": [{"form": "A", "O": {"height_A": 0.63, "neighbours_A": {"Ti": [1.82, 1.86]}, "next_atom_beyond_those_A": 2.74, "Voronoi_volume_A3": 19.8, "from_the_nearest_N_site_A": 2.61, "Bader_charge_e": -1.12}, "over_the_lowest_form_eV": {"r²SCAN": 0.0}}, {"form": "B", "O": {"height_A": 0.01, "neighbours_A": {"Ti": [1.7]}, "next_atom_beyond_those_A": 2.5, "Voronoi_volume_A3": 21.7, "from_the_nearest_N_site_A": 2.28, "Bader_charge_e": -1.1}, "over_the_lowest_form_eV": {"r²SCAN": 1.02}}, {"form": "C", "O": {"height_A": 1.4, "neighbours_A": {"Ti": [1.94, 2.09, 2.16, 2.25, 2.32], "N": [2.46]}, "next_atom_beyond_those_A": 2.63, "Voronoi_volume_A3": 10.4, "from_the_nearest_N_site_A": 0.32, "Bader_charge_e": -1.37}, "N_atom_farthest_off_a_site": {"height_A": 0.02, "neighbours_A": {"Ti": [1.98, 2.01, 2.01, 2.06], "N": [2.28, 2.35, 2.43], "O": [2.46]}, "next_atom_beyond_those_A": 3.37, "Voronoi_volume_A3": 11.0, "from_the_nearest_N_site_A": 1.9}, "O_to_that_A": 2.46, "host_atoms_well_off_their_sites": 1, "over_the_lowest_form_eV": {"r²SCAN": 3.18}}, {"form": "D", "O": {"height_A": 1.7, "neighbours_A": {"Ti": [1.9, 1.91, 2.0, 2.06], "N": [2.28, 2.33, 2.34, 2.36]}, "next_atom_beyond_those_A": 3.02, "Voronoi_volume_A3": 8.7, "from_the_nearest_N_site_A": 1.63, "Bader_charge_e": -1.23, "moment_muB": 0.01}, "over_the_lowest_form_eV": {"r²SCAN": 4.66}}], "main_hops": [{"hop": 1, "between_forms": ["B", "B"], "atoms_that_move_A": [["O", 2.12]], "O_at_the_top": {"height_A": 0.01, "neighbours_A": {"Ti": [1.72]}, "next_atom_beyond_those_A": 2.45, "Voronoi_volume_A3": 21.1, "Bader_charge_e": -1.12}, "top_over_its_two_ends_eV": {"r²SCAN": [0.09, 0.09]}, "top_over_the_lowest_form_eV": {"r²SCAN": 1.11}}, {"hop": 2, "between_forms": ["D", "C"], "atoms_that_move_A": [["N", 1.6], ["O", 1.49], ["N", 0.9]], "O_at_the_top": {"height_A": 1.67, "neighbours_A": {"Ti": [1.84, 1.9, 1.91]}, "next_atom_beyond_those_A": 2.25, "Voronoi_volume_A3": 9.3, "Bader_charge_e": -1.2, "moment_muB": 0.02}, "top_over_its_two_ends_eV": {"r²SCAN": [0.26, 1.75]}, "top_over_the_lowest_form_eV": {"r²SCAN": 4.93}}], "lowest_route_along_[001]": {"hops_in_a_repeat": 2, "repeat_A": {"[001]": 4.23, "[1-50]": 0.0}, "highest_hop": 1, "migration_barrier_eV": {"r²SCAN": 1.11, "PBEsol": 1.08, "RPBE": 1.01}}, "lowest_route_along_[1-50]": {"hops_in_a_repeat": 15, "repeat_A": {"[001]": 0.0, "[1-50]": 10.79}, "highest_hop": 2, "migration_barrier_eV": {"r²SCAN": 4.93, "PBEsol": 4.92, "RPBE": 4.61}}}], "result": {"in the perfect crystal": {"migration_barrier_eV": {"r²SCAN": 1.3, "RPBE": 1.1}}, "along [001]": {"migration_barrier_eV": {"r²SCAN": 1.11, "PBEsol": 1.08, "RPBE": 1.01}}, "along [1-50]": {"migration_barrier_eV": {"r²SCAN": 4.93, "PBEsol": 4.92, "RPBE": 4.61}}, "segregation_energy_eV_negative_if_bound": {"r²SCAN": -6.13, "PBEsol": -5.86, "RPBE": -5.73}, "easiest_top_over_the_lowest_state_in_the_perfect_crystal_eV": {"r²SCAN": -5.02, "PBEsol": -4.78, "RPBE": -4.72}, "easiest_direction_less_the_perfect_crystal_eV": {"r²SCAN": -0.19, "RPBE": -0.09}, "with_the_segregation_energy_counted": {"about": "That difference plus the segregation energy is the change in the activation energy of the flux that this defect carries, while it's dilute and in equilibrium with the perfect crystal. A strongly bound one soon fills its sites, and then gains less. Another defect may carry more.", "easiest_direction_less_the_perfect_crystal_eV": {"r²SCAN": -6.32, "RPBE": -5.82}}, "log10_rates": {"about": "The common logarithm of (kT/h) exp(−E/kT), per second, with that migration barrier as E. The prefactor is assumed, and entropies and correlation are left out, so it may be off by a few powers of ten. It's for a defect that is already there.", "at_100_C": {"easiest direction": {"r²SCAN": -2.1, "PBEsol": -1.7, "RPBE": -0.8, "spread": 1.3}, "perfect crystal": {"r²SCAN": -4.7, "RPBE": -2.0}}, "at_400_C": {"easiest direction": {"r²SCAN": 4.8, "PBEsol": 5.1, "RPBE": 5.6, "spread": 0.8}, "perfect crystal": {"r²SCAN": 3.4, "RPBE": 4.9}}}}, "structures": {"of": "O as an interstitial, or on a site beside an interstitial N atom, at the boundary, relaxed in r²SCAN", "cell_A": [[8.4644, 0.0, 0.0], [4.2322, 10.79, 0.0], [0.0, 0.0, 26.5496]], "boundary_at_z_A": 13.27, "symbols": "Ti Ti Ti Ti Ti Ti Ti Ti Ti Ti Ti Ti N N N N N N N N N N N N Ti Ti Ti Ti Ti Ti Ti Ti Ti Ti Ti Ti Ti Ti Ti Ti Ti Ti Ti Ti Ti Ti Ti Ti Ti Ti Ti Ti Ti Ti Ti Ti Ti Ti Ti Ti Ti Ti Ti Ti Ti Ti Ti Ti Ti Ti Ti Ti Ti Ti Ti Ti Ti Ti Ti Ti Ti Ti Ti Ti Ti Ti Ti Ti Ti Ti Ti Ti Ti Ti Ti Ti Ti Ti Ti Ti Ti Ti Ti Ti Ti Ti Ti Ti Ti Ti Ti Ti Ti Ti Ti Ti Ti Ti Ti Ti Ti Ti Ti Ti Ti Ti Ti Ti N N N N N N N N N N N N N N N N N N N N N N N N N N N N N N N N N N N N N N N N N N N N N N N N N N N N N N N N N N N N N N N N N N N N N N N N N N N N N N N N N N N N N N N N N N N N N N N N N N N N N N N N O", "lowest_form_A": [[3.17, 7.29, 0.97], [1.06, 5.28, 1.25], [3.17, 3.27, 1.74], [1.06, 3.27, 24.81], [3.17, 5.28, 25.3], [1.06, 7.29, 25.58], [7.41, 7.29, 0.97], [5.29, 5.28, 1.25], [7.41, 3.27, 1.74], [5.29, 3.27, 24.81], [7.41, 5.28, 25.3], [5.29, 7.29, 25.58], [1.06, 7.42, 0.96], [3.17, 5.31, 1.12], [1.06, 3.24, 1.57], [3.17, 3.24, 24.98], [1.06, 5.31, 25.43], [3.17, 7.42, 25.59], [5.29, 7.42, 0.96], [7.41, 5.31, 1.12], [5.29, 3.24, 1.57], [7.41, 3.24, 24.98], [5.29, 5.31, 25.43], [7.41, 7.42, 25.59], [1.06, 1.25, 2.18], [3.17, 10.05, 2.61], [1.06, 7.96, 2.87], [3.17, 5.79, 3.33], [1.06, 3.74, 3.73], [3.17, 1.67, 4.16], [1.06, 10.36, 4.61], [3.17, 8.28, 4.96], [1.06, 6.21, 5.36], [3.18, 4.13, 5.78], [1.06, 2.07, 6.19], [3.17, -0.01, 6.63], [1.06, 8.7, 7.09], [3.17, 6.62, 7.51], [1.05, 4.55, 7.92], [3.17, 2.48, 8.32], [1.02, 0.41, 8.66], [3.17, 9.12, 9.09], [1.07, 7.02, 9.54], [3.18, 4.97, 9.95], [1.07, 2.81, 10.4], [3.17, 0.7, 10.65], [1.05, 9.51, 11.07], [3.18, 7.48, 11.53], [1.0, 5.5, 12.04], [3.18, 3.5, 12.32], [1.06, 3.54, 14.25], [3.18, 5.54, 14.52], [1.06, 7.54, 15.01], [3.18, 9.57, 15.46], [1.05, 0.75, 15.89], [3.17, 2.84, 16.15], [1.05, 5.02, 16.62], [3.18, 7.07, 17.0], [1.06, 9.13, 17.44], [3.17, 0.44, 17.88], [1.06, 2.52, 18.24], [3.17, 4.59, 18.63], [1.06, 6.66, 19.05], [3.17, 8.73, 19.46], [1.06, 0.02, 19.92], [3.17, 2.1, 20.36], [1.06, 4.16, 20.78], [3.17, 6.23, 21.19], [1.06, 8.3, 21.59], [3.17, 10.38, 21.94], [1.06, 1.68, 22.39], [3.17, 3.75, 22.82], [1.06, 5.81, 23.21], [3.17, 7.98, 23.68], [1.06, 10.06, 23.94], [3.17, 1.26, 24.36], [5.29, 1.25, 2.18], [7.41, 10.05, 2.61], [5.29, 7.96, 2.87], [7.41, 5.8, 3.34], [5.29, 3.74, 3.73], [7.41, 1.67, 4.17], [5.29, 10.36, 4.61], [7.41, 8.28, 4.96], [5.29, 6.21, 5.36], [7.41, 4.13, 5.77], [5.28, 2.07, 6.19], [7.41, -0.02, 6.6], [5.29, 8.7, 7.09], [7.41, 6.63, 7.51], [5.3, 4.55, 7.92], [7.41, 2.47, 8.31], [5.33, 0.41, 8.66], [7.41, 9.1, 9.1], [5.28, 7.02, 9.54], [7.41, 4.99, 9.99], [5.28, 2.81, 10.4], [7.41, 0.73, 10.92], [5.3, 9.51, 11.07], [7.41, 7.51, 11.53], [5.35, 5.5, 12.04], [7.41, 3.15, 12.37], [5.29, 3.54, 14.25], [7.41, 5.55, 14.44], [5.29, 7.54, 15.01], [7.41, 9.57, 15.47], [5.3, 0.75, 15.89], [7.41, 2.83, 16.16], [5.3, 5.02, 16.62], [7.41, 7.08, 17.01], [5.29, 9.13, 17.44], [7.41, 0.44, 17.89], [5.29, 2.52, 18.24], [7.41, 4.59, 18.66], [5.29, 6.66, 19.05], [7.41, 8.73, 19.46], [5.29, 0.02, 19.92], [7.41, 2.1, 20.36], [5.29, 4.16, 20.78], [7.41, 6.24, 21.19], [5.29, 8.3, 21.59], [7.41, 10.38, 21.94], [5.29, 1.68, 22.39], [7.41, 3.75, 22.81], [5.29, 5.81, 23.21], [7.41, 7.98, 23.68], [5.29, 10.06, 23.94], [7.41, 1.26, 24.36], [3.17, 1.22, 2.02], [1.06, 10.0, 2.49], [3.17, 7.91, 2.92], [1.06, 5.79, 3.29], [3.17, 3.72, 3.7], [1.06, 1.65, 4.13], [3.17, 10.37, 4.56], [1.06, 8.3, 5.0], [3.18, 6.22, 5.41], [1.06, 4.15, 5.82], [3.17, 2.07, 6.23], [1.06, -0.01, 6.64], [3.17, 8.69, 7.04], [1.06, 6.62, 7.46], [3.18, 4.55, 7.87], [1.06, 2.47, 8.28], [3.17, 0.39, 8.7], [1.06, 9.11, 9.14], [3.18, 7.05, 9.58], [1.06, 4.97, 10.0], [3.17, 2.85, 10.37], [1.08, 0.76, 10.74], [3.17, 9.52, 11.21], [1.06, 7.52, 11.7], [3.18, 5.45, 12.14], [1.06, 3.35, 12.33], [3.18, 3.4, 14.25], [1.06, 5.51, 14.39], [3.18, 7.58, 14.84], [1.06, 9.59, 15.3], [3.17, 0.82, 15.77], [1.06, 2.9, 16.2], [3.17, 5.02, 16.56], [1.06, 7.09, 16.97], [3.17, 9.15, 17.41], [1.06, 0.43, 17.85], [3.17, 2.5, 18.27], [1.06, 4.58, 18.68], [3.17, 6.65, 19.09], [1.06, 8.72, 19.5], [3.17, 0.02, 19.91], [1.06, 2.1, 20.32], [3.17, 4.17, 20.73], [1.06, 6.24, 21.14], [3.18, 8.32, 21.56], [1.06, 10.39, 21.98], [3.17, 1.66, 22.42], [1.06, 3.73, 22.85], [3.17, 5.8, 23.26], [1.06, 7.92, 23.63], [3.18, 10.01, 24.06], [1.06, 1.23, 24.53], [7.41, 1.22, 2.02], [5.29, 10.0, 2.49], [7.41, 7.91, 2.92], [5.29, 5.79, 3.29], [7.41, 3.72, 3.69], [5.29, 1.65, 4.13], [7.41, 10.37, 4.57], [5.29, 8.3, 5.0], [7.41, 6.22, 5.41], [5.29, 4.15, 5.82], [7.41, 2.07, 6.23], [5.29, -0.01, 6.64], [7.41, 8.69, 7.04], [5.29, 6.62, 7.46], [7.41, 4.54, 7.88], [5.29, 2.47, 8.28], [7.41, 0.39, 8.71], [5.29, 9.11, 9.13], [7.41, 7.05, 9.58], [5.29, 4.97, 10.0], [7.41, 2.85, 10.34], [5.27, 0.76, 10.74], [7.41, 9.56, 11.26], [5.29, 7.52, 11.7], [7.41, 5.45, 12.17], [5.28, 3.35, 12.33], [7.41, 3.49, 14.3], [5.29, 5.51, 14.39], [7.41, 7.58, 14.84], [5.29, 9.59, 15.3], [7.41, 0.82, 15.79], [5.29, 2.9, 16.2], [7.41, 5.03, 16.57], [5.29, 7.09, 16.97], [7.41, 9.16, 17.41], [5.29, 0.43, 17.85], [7.41, 2.51, 18.27], [5.29, 4.58, 18.68], [7.41, 6.65, 19.09], [5.29, 8.72, 19.5], [7.41, 0.02, 19.92], [5.29, 2.1, 20.32], [7.41, 4.17, 20.74], [5.29, 6.24, 21.14], [7.41, 8.32, 21.56], [5.29, 10.39, 21.98], [7.41, 1.66, 22.42], [5.29, 3.73, 22.85], [7.41, 5.8, 23.26], [5.29, 7.92, 23.63], [7.41, 10.01, 24.06], [5.29, 1.23, 24.53], [-1.06, 1.31, 12.64]], "top_of_the_easiest_route_A": [[3.17, 7.29, 0.97], [1.06, 5.28, 1.25], [3.17, 3.27, 1.74], [1.06, 3.27, 24.81], [3.17, 5.28, 25.3], [1.06, 7.29, 25.58], [7.41, 7.29, 0.97], [5.29, 5.28, 1.25], [7.41, 3.27, 1.74], [5.29, 3.27, 24.81], [7.41, 5.28, 25.3], [5.29, 7.29, 25.58], [1.06, 7.42, 0.96], [3.17, 5.31, 1.12], [1.06, 3.24, 1.57], [3.17, 3.24, 24.98], [1.06, 5.31, 25.43], [3.17, 7.42, 25.59], [5.29, 7.42, 0.96], [7.41, 5.31, 1.12], [5.29, 3.24, 1.57], [7.41, 3.24, 24.98], [5.29, 5.31, 25.43], [7.41, 7.42, 25.59], [1.05, 1.25, 2.19], [3.16, 10.06, 2.61], [1.05, 7.97, 2.87], [3.16, 5.8, 3.33], [1.05, 3.74, 3.73], [3.16, 1.68, 4.17], [1.04, 10.37, 4.6], [3.16, 8.29, 4.96], [1.04, 6.22, 5.35], [3.15, 4.14, 5.77], [1.03, 2.08, 6.19], [3.15, 0.0, 6.64], [1.02, 8.71, 7.06], [3.15, 6.63, 7.49], [1.03, 4.57, 7.92], [3.14, 2.5, 8.32], [1.03, 0.4, 8.68], [3.15, 9.1, 9.06], [1.02, 7.05, 9.53], [3.15, 4.99, 9.94], [1.02, 2.81, 10.41], [3.13, 0.72, 10.67], [1.02, 9.52, 11.05], [3.13, 7.5, 11.51], [1.05, 5.52, 12.02], [3.17, 3.51, 12.31], [1.07, 3.52, 14.24], [3.2, 5.52, 14.52], [1.11, 7.56, 15.01], [3.36, 9.72, 14.83], [1.11, 0.75, 15.92], [3.2, 2.82, 16.15], [1.1, 5.0, 16.61], [3.2, 7.12, 17.02], [1.16, 9.13, 17.44], [3.22, 0.42, 17.88], [1.08, 2.51, 18.24], [3.2, 4.58, 18.64], [1.08, 6.66, 19.04], [3.2, 8.7, 19.54], [1.09, 0.01, 19.91], [3.2, 2.08, 20.35], [1.08, 4.15, 20.78], [3.19, 6.22, 21.19], [1.07, 8.29, 21.59], [3.19, 10.37, 21.95], [1.08, 1.68, 22.38], [3.18, 3.74, 22.82], [1.07, 5.8, 23.22], [3.18, 7.98, 23.67], [1.07, 10.06, 23.95], [3.18, 1.26, 24.36], [5.28, 1.26, 2.19], [7.4, 10.06, 2.61], [5.28, 7.97, 2.87], [7.39, 5.8, 3.34], [5.28, 3.74, 3.73], [7.39, 1.68, 4.16], [5.27, 10.37, 4.6], [7.38, 8.29, 4.96], [5.27, 6.22, 5.36], [7.39, 4.14, 5.77], [5.27, 2.08, 6.19], [7.38, 0.0, 6.62], [5.26, 8.71, 7.07], [7.38, 6.64, 7.5], [5.26, 4.57, 7.92], [7.38, 2.5, 8.32], [5.25, 0.42, 8.66], [7.33, 9.12, 9.11], [5.26, 7.07, 9.54], [7.38, 5.0, 9.94], [5.27, 2.81, 10.41], [7.36, 0.72, 10.66], [5.15, 9.57, 11.21], [7.37, 7.53, 11.54], [5.27, 5.52, 12.02], [7.4, 3.52, 12.31], [5.3, 3.52, 14.24], [7.42, 5.53, 14.53], [5.33, 7.52, 15.04], [7.44, 9.54, 15.48], [5.34, 0.72, 15.88], [7.44, 2.84, 16.14], [5.3, 5.0, 16.61], [7.45, 7.07, 17.01], [5.27, 9.12, 17.47], [7.44, 0.37, 17.86], [5.33, 2.51, 18.23], [7.43, 4.6, 18.63], [5.32, 6.65, 19.05], [7.44, 8.71, 19.47], [5.32, 0.0, 19.9], [7.43, 2.08, 20.36], [5.31, 4.15, 20.78], [7.43, 6.22, 21.2], [5.31, 8.29, 21.59], [7.42, 10.37, 21.95], [5.3, 1.68, 22.38], [7.42, 3.74, 22.82], [5.3, 5.8, 23.22], [7.42, 7.98, 23.68], [5.31, 10.06, 23.95], [7.42, 1.25, 24.36], [3.17, 1.22, 2.02], [1.05, 10.0, 2.49], [3.16, 7.92, 2.92], [1.05, 5.8, 3.28], [3.16, 3.72, 3.7], [1.04, 1.66, 4.13], [3.16, 10.38, 4.57], [1.04, 8.3, 4.99], [3.16, 6.22, 5.4], [1.04, 4.15, 5.82], [3.15, 2.08, 6.23], [1.03, -0.0, 6.64], [3.14, 8.7, 7.02], [1.03, 6.63, 7.45], [3.15, 4.56, 7.86], [1.03, 2.48, 8.28], [3.14, 0.41, 8.7], [1.01, 9.13, 9.12], [3.14, 7.06, 9.55], [1.03, 4.99, 9.99], [3.15, 2.87, 10.36], [1.01, 0.79, 10.78], [1.02, 7.56, 11.69], [3.16, 5.48, 12.14], [1.05, 3.38, 12.31], [3.18, 3.39, 14.24], [1.08, 5.5, 14.4], [3.23, 7.58, 14.86], [1.12, 9.59, 15.28], [3.22, 0.79, 15.76], [1.09, 2.88, 16.2], [3.2, 5.02, 16.56], [1.1, 7.08, 16.96], [3.21, 9.14, 17.45], [1.1, 0.42, 17.86], [3.2, 2.49, 18.27], [1.08, 4.57, 18.68], [3.2, 6.64, 19.09], [1.09, 8.71, 19.5], [3.2, 0.0, 19.92], [1.08, 2.09, 20.32], [3.2, 4.16, 20.73], [1.08, 6.23, 21.14], [3.19, 8.3, 21.59], [1.08, 10.38, 21.98], [3.19, 1.66, 22.42], [1.07, 3.72, 22.85], [3.18, 5.8, 23.27], [1.07, 7.92, 23.63], [3.19, 10.0, 24.06], [1.07, 1.22, 24.53], [7.4, 1.22, 2.02], [5.28, 10.0, 2.49], [7.4, 7.92, 2.92], [5.28, 5.8, 3.28], [7.39, 3.72, 3.7], [5.28, 1.66, 4.13], [7.39, 10.38, 4.57], [5.27, 8.3, 4.99], [7.39, 6.22, 5.41], [5.27, 4.16, 5.82], [7.38, 2.08, 6.23], [5.26, -0.0, 6.63], [7.38, 8.71, 7.04], [5.26, 6.63, 7.46], [7.38, 4.56, 7.87], [5.26, 2.48, 8.28], [7.37, 0.41, 8.69], [5.24, 9.14, 9.16], [7.37, 7.07, 9.58], [5.26, 5.0, 9.99], [7.38, 2.87, 10.36], [5.25, 0.78, 10.78], [7.35, 9.57, 11.26], [5.24, 7.55, 11.7], [7.39, 5.49, 12.15], [5.28, 3.38, 12.31], [7.42, 3.39, 14.24], [5.31, 5.5, 14.4], [7.44, 7.57, 14.85], [5.37, 9.55, 15.42], [7.46, 0.79, 15.8], [5.32, 2.88, 16.19], [7.43, 5.01, 16.56], [5.33, 7.07, 16.98], [7.45, 9.14, 17.41], [5.33, 0.42, 17.85], [7.44, 2.48, 18.26], [5.32, 4.57, 18.68], [7.43, 6.64, 19.1], [5.31, 8.71, 19.52], [7.43, 0.0, 19.92], [5.31, 2.09, 20.32], [7.43, 4.16, 20.73], [5.31, 6.23, 21.15], [7.43, 8.31, 21.56], [5.31, 10.38, 21.98], [7.42, 1.66, 22.42], [5.3, 3.72, 22.85], [7.42, 5.8, 23.27], [5.3, 7.92, 23.63], [7.42, 10.0, 24.06], [5.3, 1.22, 24.53], [3.08, 9.51, 11.06], [3.92, 10.16, 13.26]]}, "run_times": ["search for forms and paths on the learned potential PET-MAD, 2 runs (129 to 233 atoms): 39 to 12,797 s each on 16 vCPUs (AMD EPYC).", "r²SCAN relaxations of forms, paths and saddles in the DFT code, 25 runs (129 to 233 atoms): 9 to 207 s each on one H100.", "force constants on the learned potential PET-MAD, from which DFT's optimiser starts, 16 runs (129 to 233 atoms): 26 to 302 s each on 8 vCPUs (AMD EPYC, Intel Xeon).", "search for forms and paths on the learned potential PET-MAD, 29 runs (129 to 233 atoms): 2 to 4,631 s each on 8 vCPUs (AMD EPYC, Intel Xeon).", "r²SCAN single point, with a search for lower electronic states, in the DFT code, 11 runs (129 to 233 atoms): 31 to 126 s each on one H100.", "PBEsol stresses of the perfect crystal, for its lattice, in the DFT code (2 atoms): 5 s on 16 vCPUs (AMD EPYC).", "PBEsol single point, with a search for lower electronic states, in the DFT code, 7 runs (129 to 233 atoms): 20 to 57 s each on one H100.", "RPBE stresses of the perfect crystal, for its lattice, in the DFT code (2 atoms): 5 s on 16 vCPUs (AMD EPYC).", "RPBE single point, with a search for lower electronic states, in the DFT code, 7 runs (129 to 233 atoms): 21 to 80 s each on one H100.", "r²SCAN relaxations of forms, paths and saddles in the DFT code, 22 runs (129 atoms): 219 to 8,029 s each on 8 vCPUs (AMD EPYC 9755, Intel Xeon).", "r²SCAN single point, with a search for lower electronic states, in the DFT code (128 atoms): 276 s on 16 vCPUs (AMD EPYC).", "PBEsol single point, with a search for lower electronic states, in the DFT code (128 atoms): 163 s on 16 vCPUs (AMD EPYC).", "RPBE single point, with a search for lower electronic states, in the DFT code (128 atoms): 169 s on 16 vCPUs (AMD EPYC)."]}